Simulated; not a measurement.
{"series": "Adsorption of MgCp2 on β-Ga₂O₃(010)", "what_changes": "how the surface is ended", "about": "These values are gathered from the members' own records, and the series may have further members that aren't given here. A pair of members is compared in the methods that have both. The methods disagree on it if two put it in opposite orders, each by more than any stated margin, and it's otherwise too close to tell if one is within that margin. Signs are counted likewise. A percentage is null where the mean size is within the margin. Agreement between methods doesn't show that they're right.", "quantities": [{"quantity": "adsorption energy, in eV", "methods_and_checks": ["Plane-wave PAW DFT, with one adsorbate in a periodic slab's cell. A learned potential proposed the poses, r²SCAN+rVV10 relaxed the best, and the other functionals took its lowest structure, which they relaxed again on metals and left as it was elsewhere, so another form may be lower in them. Each value is for the lowest structure found in which the adsorbate stays whole, counted from the clean slab and the free adsorbate, and is negative for binding. A member that reacted in every start, or in effect in its lowest structure, is missing. Reactions weren't searched for and no barrier was calculated, so a member with no remark on a lower product may be only metastable too. Members can also differ in their cell, as each one's coverage shows, and unlike surfaces in their slab's thickness and in how fully they're ended."], "members": [{"member": "bare β-Ga₂O₃(010)", "note": "0.7 per nm²; Mg bonded to the surface's O at 1.96 Å, with 6 Mg–C bonds much stretched, with 3 Ga–O bonds of the slab opened; counted from a metastable form of the clean slab; its class is unchecked against measurements; its own record has a doubt", "r²SCAN+rVV10": -4.17, "rev-vdW-DF2": -3.95, "RPBE-D3": -4.06, "HSE06-D3": -4.39, "ωB97M-V": -4.23}, {"member": "hydroxylated β-Ga₂O₃(010), with 5.8 terminal OH and 5.8 bridging OH per nm²", "note": "0.7 per nm²; Mg bonded to the surface's O at 1.98 Å, with 7 Mg–C bonds much stretched; counted from a metastable form of the clean slab; its class is unchecked against measurements; its own record has a doubt", "r²SCAN+rVV10": -1.7, "rev-vdW-DF2": -1.44, "RPBE-D3": -1.76, "HSE06-D3": -1.8, "ωB97M-V": -1.71}], "agreement": {"margin": 0.05, "all methods": {"on_each_member's_sign": {"agree": 2, "disagree": 0}, "on_each_pair's_order": {"agree": 1, "disagree": 0}}, "rev-vdW-DF2 against r²SCAN+rVV10": {"on_each_member's_sign": {"agree": 2, "disagree": 0}, "on_each_pair's_order": {"agree": 1, "disagree": 0}, "mean_difference": 0.24, "mean_absolute_difference_as_percent_of_the_mean_size": 8.2, "mean_absolute_difference_in_changes_between_members_as_percent_of_their_mean_size": 1.6}, "RPBE-D3 against r²SCAN+rVV10": {"on_each_member's_sign": {"agree": 2, "disagree": 0}, "on_each_pair's_order": {"agree": 1, "disagree": 0}, "mean_difference": 0.025, "mean_absolute_difference_as_percent_of_the_mean_size": 2.9, "mean_absolute_difference_in_changes_between_members_as_percent_of_their_mean_size": 6.9}, "HSE06-D3 against r²SCAN+rVV10": {"on_each_member's_sign": {"agree": 2, "disagree": 0}, "on_each_pair's_order": {"agree": 1, "disagree": 0}, "mean_difference": -0.16, "mean_absolute_difference_as_percent_of_the_mean_size": 5.5, "mean_absolute_difference_in_changes_between_members_as_percent_of_their_mean_size": 4.9}, "ωB97M-V against r²SCAN+rVV10": {"on_each_member's_sign": {"agree": 2, "disagree": 0}, "on_each_pair's_order": {"agree": 1, "disagree": 0}, "mean_difference": -0.035, "mean_absolute_difference_as_percent_of_the_mean_size": 1.2, "mean_absolute_difference_in_changes_between_members_as_percent_of_their_mean_size": 2.0}}}]}